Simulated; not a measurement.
{"material": "P-3m1 BaMg₂P₂(0001) on C2/c NdNbO₄(010)", "family": "junctions of semiconductors and insulators", "design": {"substrate": "NdNbO4", "film": "BaMg2P2", "fit": 1}, "method": "One abrupt interface between two stoichiometric slabs in vacuum, at 0 K, with the film strained to the substrate. Indices are on the axes of each space group's standard setting. Each crystal was relaxed beforehand in r²SCAN+rVV10 in VASP. The learned potential PET-MAD ranked its faces and endings, and with D3 chose the arrangement, and but for magnetic metals and some other magnets set the film's thinning and inner displacements and each slab's far face, which DFT holds as they are. r²SCAN+rVV10 in our DFT code (PAW, 480 eV, dipole correction) relaxed up to 6 Å on each side of the interface, and the same atoms of each slab alone, for up to three pairs of endings. The values are those of the pair with the highest work of separation less the cost of its two cuts, which is the potential's less what the bare slabs gain in DFT. Band edges are those of the unstrained bulk crystals in HSE06, plus any spin–orbit shift from r²SCAN in VASP, lined up by the atoms' potentials in each slab's middle, and followed to the interface along any field there.", "check_against_measurements": {"summary": "The valence offsets were compared with published measurements on 103 pairs, whatever face was measured, and the conduction offsets on 40, many of them derived from measured gaps. They were 0.91 and 0.93 eV off (root mean square). Half of the valence offsets were within 0.38 eV, but 19 missed by over 1 eV, and the worst by 3.9 eV. Sorted afterwards, those with a face that is said to be made neutral by a partly filled plane, or with a warning of a field, did no better than predicting no change, and those with a gap of over 6 eV were about 1.2 eV off. The work and the dipole are unchecked. About a fifth of the library was added after this comparison: most of its magnets, ordered alloys and semimetals, every crystal of over 24 atoms, and those with Pr, Nd or a noble gas.", "properties": {"valence offset": {"bar": "missed, with a mean error in a change of 0.92 eV, against a bar of 0.35 and 1.76 for predicting no change", "least_change_taken_as_resolved": "0.95 eV"}, "conduction offset": {"bar": "missed, with a mean error in a change of 0.70 eV, against a bar of 0.35 and 1.42 for predicting no change", "least_change_taken_as_resolved": "0.95 eV"}}}, "warnings": ["The 4f electrons of Nd are held in the core, as for a trivalent atom, by pslibrary's PAW files with an added f projector that was set by agreement with VASP.", "In real NdNbO₄, 4f levels can lie inside this gap, which may then be narrower by half an eV or more, and neither code has them.", "Nothing tests how far the two crystals would react in time, or whether this interface could be grown. Other faces, endings or oxygen contents can give very different values."], "substrate": {"formula": "NdNbO4", "space_group": "C2/c", "lattice_lengths_A": [7.228, 11.286, 5.157], "face": "(010)", "cells_in_the_ending": 1, "outer_planes_before_relaxing": "O₂, NdNb at 1.0 Å, O₂ at 2.0 Å, O₂ at 2.7 Å", "on_the_relaxed_bare_face": "each element's outermost atom lies at a depth of 0.0 Å for O, 0.9 Å for Nd and 1.1 Å for Nb", "hse06_gap_eV": 5.18, "r2scan_rvv10_gap_without_spin_orbit_coupling_eV": 4.12, "spin_orbit_coupling_included": true, "bare_ionisation_energy_eV": 8.05, "bare_electron_affinity_eV": 2.87}, "film": {"formula": "BaMg2P2", "space_group": "P-3m1", "lattice_lengths_A": [4.35, 4.35, 7.578], "face": "(0001)", "cells_in_the_ending": 1, "outer_planes_before_relaxing": "Mg, P at 0.8 Å, Ba at 2.9 Å", "on_the_relaxed_bare_face": "each element's outermost atom lies at a depth of 0.0 Å for Mg, 0.5 Å for P and 2.7 Å for Ba", "note": "The lattice lengths are the unstrained crystal's, and the bare levels the strained film's.", "hse06_gap_eV": 1.76, "r2scan_rvv10_gap_without_spin_orbit_coupling_eV": 1.44, "spin_orbit_coupling_included": true, "bare_ionisation_energy_eV": 4.59, "bare_electron_affinity_eV": 2.83}, "fit": "5 cells of BaMg₂P₂(0001) on 3 of NdNbO₄(010), with [1-100] along [102], in 84.3 Å² and 219 atoms; the film is strained by +4.9% and −2.0% in the plane and −0.5% along its normal", "values": {"valence_offset_eV": 3.92, "conduction_offset_eV": 0.49, "work_of_separation_J_per_m2": 0.82, "shortest_distance_across_A": 1.99, "interface_dipole_eV": 0.46, "alignment": "staggered (type II), with the lower conduction edge in NdNbO₄ and the higher valence edge in BaMg₂P₂"}, "standard_errors": {}, "definitions": {"valence_offset_eV": "The film's valence edge less the substrate's.", "conduction_offset_eV": "The film's conduction edge less the substrate's.", "work_of_separation_J_per_m2": "The energy to part the interface into two relaxed slabs, with the film still strained.", "shortest_distance_across_A": "The shortest distance between an atom of the substrate and one of the film.", "interface_dipole_eV": "How far joining raises the film's levels against the substrate's, from where a common vacuum level puts them."}, "search": ["the learned potential PET-MAD, with D3's dispersion, relaxed 32 placings, and has a work of separation of 0.84 J/m² for this one", "NdNbO₄ ends, before relaxing and in one cell of its face, in O₂, NdNb at 1.0 Å, O₂ at 2.0 Å, O₂ at 2.7 Å", "BaMg₂P₂ ends, before relaxing and in one cell of its face, in Mg, P at 0.8 Å, Ba at 2.9 Å", "the potential has no spin, and was given La in place of Nd"], "other_endings": [], "bonding": "shortest distance across 1.99 Å (Mg–O, the film's atom first); contacts within 1.17 times their covalent radii and 0.7 Å of both atoms' shortest: Mg–O 5.9 per nm² at 1.99–2.17 Å, P–Nd 2.4 per nm² at 3.30–3.50 Å, Mg–Nd 1.2 per nm² at 3.33 Å", "structure": {"cell_A": [[5.563, 5.447, 0.0], [-9.907, 5.447, 0.0], [0.0, 0.0, 57.6]], "symbols": "O O Nd Nb O O O O Nb Nd O O O O Nd Nb O O O O Nb Nd O O O O Nd Nb O O O O Nb Nd O O O O Nd Nb O O O O Nb Nd O O O O Nd Nb O O O O Nb Nd O O O O Nd Nb O O O O Nb Nd O O O O Nd Nb O O O O Nb Nd O O O O Nd Nb O O O O Nb Nd O O O O Nd Nb O O O O Nb Nd O O O O Nd Nb O O O O Nb Nd O O O O Nd Nb O O O O Nb Nd O O O O Nd Nb O O O O Nb Nd O O Mg P Ba P Mg Mg P Ba P Mg Mg P Ba P Mg Mg P Ba P Mg Mg P Ba P Mg Mg P Ba P Mg Mg P Ba P Mg Mg P Ba P Mg Mg P Ba P Mg Mg P Ba P Mg Mg P Ba P Mg Mg P Ba P Mg Mg P Ba P Mg Mg P Ba P Mg Mg P Ba P Mg", "substrate_atoms": 144, "positions_from_the_learned_potential_A": [[-5.08, 4.4, 6.65], [-1.84, 6.51, 6.65], [-3.26, 8.18, 7.52], [-0.88, 5.45, 7.78], [-7.27, 4.19, 8.58], [0.36, 6.71, 8.58], [-2.29, 6.77, 9.38], [-4.22, 9.58, 9.38], [-3.46, 5.45, 10.15], [-0.68, 8.17, 10.49], [-4.63, 6.26, 11.34], [-7.46, 4.63, 11.34], [-2.07, 7.34, 12.4], [-4.44, 9.0, 12.4], [-0.88, 5.45, 13.28], [-3.26, 8.17, 13.56], [-4.4, 6.86, 14.37], [-2.12, 9.48, 14.37], [-5.1, 4.03, 15.11], [-1.82, 6.86, 15.11], [-0.68, 8.17, 15.92], [-3.46, 5.45, 16.2], [-1.86, 9.0, 17.08], [0.51, 7.34, 17.08], [-4.85, 4.62, 18.04], [-2.07, 6.28, 18.04], [-3.26, 8.17, 18.92], [-0.88, 5.45, 19.2], [-7.18, 4.14, 20.02], [0.26, 6.75, 20.02], [-2.32, 6.75, 20.75], [-4.2, 9.59, 20.75], [-3.46, 5.45, 21.57], [-0.68, 8.17, 21.84], [-4.65, 6.28, 22.72], [-7.43, 4.62, 22.72], [-2.1, 7.37, 23.79], [-4.41, 8.99, 23.82], [-0.87, 5.46, 24.6], [-3.24, 8.18, 24.99], [-4.46, 6.88, 25.76], [-2.05, 9.45, 25.83], [-5.02, 3.98, 26.68], [-1.96, 6.92, 26.48], [-0.78, 8.2, 27.33], [-8.69, 5.55, 27.71], [-1.84, 9.13, 28.53], [0.05, 6.99, 28.48], [-4.68, 9.85, 6.65], [-7.0, 6.51, 6.65], [1.49, 2.73, 7.52], [-6.04, 5.45, 7.78], [3.04, 4.19, 8.58], [-4.8, 6.71, 8.58], [-7.45, 6.77, 9.38], [0.53, 4.13, 9.38], [-8.62, 5.45, 10.15], [-5.84, 8.17, 10.49], [0.12, 0.82, 11.34], [2.86, 4.63, 11.34], [-7.23, 7.34, 12.4], [0.31, 3.55, 12.4], [-6.04, 5.45, 13.28], [1.49, 2.72, 13.56], [0.35, 1.42, 14.37], [2.63, 4.03, 14.37], [-4.7, 9.48, 15.11], [-6.98, 6.86, 15.11], [-5.84, 8.17, 15.92], [-8.62, 5.45, 16.2], [2.89, 3.55, 17.08], [-4.65, 7.34, 17.08], [-4.45, 10.07, 18.04], [-7.22, 6.28, 18.04], [1.49, 2.72, 18.92], [-6.04, 5.45, 19.2], [3.13, 4.14, 20.02], [-4.9, 6.75, 20.02], [-7.48, 6.75, 20.75], [0.56, 4.14, 20.75], [-8.62, 5.45, 21.57], [-5.84, 8.17, 21.84], [0.1, 0.83, 22.72], [2.88, 4.62, 22.72], [-7.26, 7.35, 23.76], [0.33, 3.54, 23.78], [-6.05, 5.44, 24.62], [1.51, 2.73, 24.95], [0.25, 1.48, 25.79], [2.69, 4.01, 25.75], [-4.6, 9.45, 26.57], [-7.1, 6.86, 26.43], [-5.79, 8.07, 27.22], [1.7, 5.37, 27.71], [2.93, 3.45, 28.39], [-4.88, 7.06, 28.41], [0.08, 4.4, 6.65], [3.32, 6.51, 6.65], [-3.67, 2.73, 7.52], [4.27, 5.45, 7.78], [-2.12, 4.19, 8.58], [-0.05, 1.26, 8.58], [2.86, 6.77, 9.38], [-4.62, 4.13, 9.38], [1.7, 5.45, 10.15], [-1.08, 2.73, 10.49], [0.53, 6.26, 11.34], [-2.3, 4.63, 11.34], [-2.48, 1.9, 12.4], [-4.85, 3.55, 12.4], [4.27, 5.45, 13.28], [-3.66, 2.72, 13.56], [0.76, 6.86, 14.37], [-2.52, 4.03, 14.37], [0.05, 4.03, 15.11], [-2.23, 1.42, 15.11], [-1.09, 2.72, 15.92], [1.7, 5.45, 16.2], [-2.27, 3.55, 17.08], [0.1, 1.9, 17.08], [0.3, 4.62, 18.04], [3.09, 6.28, 18.04], [-3.66, 2.72, 18.92], [4.27, 5.45, 19.2], [-2.02, 4.14, 20.02], [-0.15, 1.31, 20.02], [2.84, 6.75, 20.75], [-4.6, 4.14, 20.75], [1.7, 5.45, 21.57], [-1.09, 2.72, 21.84], [0.51, 6.28, 22.72], [-2.28, 4.62, 22.72], [-2.54, 1.9, 23.8], [-4.85, 3.52, 23.85], [4.27, 5.44, 24.62], [-3.69, 2.67, 25.01], [0.67, 6.87, 25.82], [-2.48, 4.0, 25.78], [0.17, 4.04, 26.47], [-2.38, 1.42, 26.49], [-1.11, 2.75, 27.12], [-3.37, 5.44, 27.66], [-1.97, 3.72, 28.43], [-0.26, 1.77, 28.44], [-3.75, 2.85, 50.95], [-1.36, 2.11, 50.42], [2.34, 5.74, 48.26], [-3.7, 2.83, 46.19], [-1.32, 2.1, 45.43], [-3.73, 2.84, 43.59], [-1.35, 2.11, 42.83], [2.36, 5.74, 40.74], [-3.7, 2.83, 38.66], [-1.32, 2.1, 37.9], [-3.73, 2.84, 36.05], [-1.35, 2.11, 35.29], [2.49, 5.78, 33.03], [-3.66, 2.88, 31.15], [-1.23, 2.54, 30.14], [-6.6, 6.11, 50.95], [-4.21, 5.38, 50.42], [-6.07, 3.56, 48.26], [-6.55, 6.1, 46.19], [-4.17, 5.36, 45.43], [-6.58, 6.11, 43.59], [-4.2, 5.38, 42.83], [-6.05, 3.56, 40.74], [-6.55, 6.1, 38.66], [-4.17, 5.36, 37.9], [-6.58, 6.11, 36.05], [-4.2, 5.38, 35.29], [-6.06, 3.51, 33.31], [-6.67, 6.05, 31.15], [-4.32, 5.34, 30.9], [-2.39, 7.2, 50.95], [-0.01, 6.47, 50.42], [-1.87, 4.65, 48.26], [-2.34, 7.19, 46.19], [0.04, 6.45, 45.43], [-2.37, 7.2, 43.59], [0.01, 6.46, 42.83], [-1.85, 4.65, 40.74], [-2.34, 7.19, 38.66], [0.04, 6.45, 37.9], [-2.37, 7.2, 36.05], [0.01, 6.46, 35.29], [-1.75, 4.61, 33.23], [-2.39, 7.0, 31.24], [-0.01, 6.64, 30.47], [0.46, 3.94, 50.95], [2.84, 3.2, 50.42], [0.98, 1.39, 48.26], [0.51, 3.92, 46.19], [2.89, 3.19, 45.43], [0.48, 3.93, 43.59], [2.86, 3.2, 42.83], [1.0, 1.38, 40.74], [0.51, 3.92, 38.66], [2.89, 3.19, 37.9], [0.48, 3.93, 36.05], [2.86, 3.2, 35.29], [0.96, 1.4, 33.08], [0.64, 4.13, 30.97], [3.01, 3.19, 30.37], [4.67, 5.03, 50.95], [-2.86, 9.74, 50.42], [-4.72, 7.92, 48.26], [4.71, 5.01, 46.19], [-2.81, 9.72, 45.43], [4.69, 5.02, 43.59], [-2.84, 9.73, 42.83], [-4.7, 7.92, 40.74], [4.71, 5.01, 38.66], [-2.81, 9.72, 37.9], [4.69, 5.02, 36.05], [-2.84, 9.73, 35.29], [-4.73, 7.96, 33.22], [4.87, 4.97, 30.88], [-2.66, 9.4, 30.5]], "relaxed_positions_A": [[-5.08, 4.4, 6.65], [-1.84, 6.51, 6.65], [-3.26, 8.18, 7.52], [-0.88, 5.45, 7.78], [-7.27, 4.19, 8.58], [0.36, 6.71, 8.58], [-2.29, 6.77, 9.38], [-4.22, 9.58, 9.38], [-3.46, 5.45, 10.15], [-0.68, 8.17, 10.49], [-4.63, 6.26, 11.34], [-7.46, 4.63, 11.34], [-2.07, 7.34, 12.4], [-4.44, 9.0, 12.4], [-0.88, 5.45, 13.28], [-3.26, 8.17, 13.56], [-4.4, 6.86, 14.37], [-2.12, 9.48, 14.37], [-5.1, 4.03, 15.11], [-1.82, 6.86, 15.11], [-0.68, 8.17, 15.92], [-3.46, 5.45, 16.2], [-1.86, 9.0, 17.08], [0.51, 7.34, 17.08], [-4.85, 4.62, 18.04], [-2.07, 6.28, 18.04], [-3.26, 8.17, 18.92], [-0.88, 5.45, 19.2], [-7.18, 4.14, 20.02], [0.26, 6.75, 20.02], [-2.32, 6.75, 20.75], [-4.2, 9.59, 20.75], [-3.46, 5.45, 21.57], [-0.68, 8.17, 21.84], [-4.65, 6.28, 22.72], [-7.43, 4.62, 22.72], [-2.07, 7.35, 23.7], [-4.43, 9.0, 23.7], [-0.87, 5.45, 24.55], [-3.26, 8.17, 24.87], [-4.45, 6.84, 25.63], [-2.06, 9.45, 25.69], [-5.01, 3.98, 26.45], [-1.94, 6.91, 26.43], [-0.78, 8.26, 27.22], [-8.77, 5.52, 27.55], [-1.71, 9.32, 28.41], [0.2, 7.15, 28.32], [-4.68, 9.85, 6.65], [-7.0, 6.51, 6.65], [1.49, 2.73, 7.52], [-6.04, 5.45, 7.78], [3.04, 4.19, 8.58], [-4.8, 6.71, 8.58], [-7.45, 6.77, 9.38], [0.53, 4.13, 9.38], [-8.62, 5.45, 10.15], [-5.84, 8.17, 10.49], [0.12, 0.82, 11.34], [2.86, 4.63, 11.34], [-7.23, 7.34, 12.4], [0.31, 3.55, 12.4], [-6.04, 5.45, 13.28], [1.49, 2.72, 13.56], [0.35, 1.42, 14.37], [2.63, 4.03, 14.37], [-4.7, 9.48, 15.11], [-6.98, 6.86, 15.11], [-5.84, 8.17, 15.92], [-8.62, 5.45, 16.2], [2.89, 3.55, 17.08], [-4.65, 7.34, 17.08], [-4.45, 10.07, 18.04], [-7.22, 6.28, 18.04], [1.49, 2.72, 18.92], [-6.04, 5.45, 19.2], [3.13, 4.14, 20.02], [-4.9, 6.75, 20.02], [-7.48, 6.75, 20.75], [0.56, 4.14, 20.75], [-8.62, 5.45, 21.57], [-5.84, 8.17, 21.84], [0.1, 0.83, 22.72], [2.88, 4.62, 22.72], [-7.22, 7.33, 23.68], [0.34, 3.56, 23.64], [-6.06, 5.43, 24.58], [1.5, 2.74, 24.83], [0.27, 1.46, 25.64], [2.7, 3.98, 25.64], [-4.58, 9.41, 26.43], [-7.07, 6.8, 26.42], [-5.75, 8.01, 27.16], [1.66, 5.33, 27.59], [3.11, 3.57, 28.29], [-4.75, 7.01, 28.32], [0.08, 4.4, 6.65], [3.32, 6.51, 6.65], [-3.67, 2.73, 7.52], [4.27, 5.45, 7.78], [-2.12, 4.19, 8.58], [-0.05, 1.26, 8.58], [2.86, 6.77, 9.38], [-4.62, 4.13, 9.38], [1.7, 5.45, 10.15], [-1.08, 2.73, 10.49], [0.53, 6.26, 11.34], [-2.3, 4.63, 11.34], [-2.48, 1.9, 12.4], [-4.85, 3.55, 12.4], [4.27, 5.45, 13.28], [-3.66, 2.72, 13.56], [0.76, 6.86, 14.37], [-2.52, 4.03, 14.37], [0.05, 4.03, 15.11], [-2.23, 1.42, 15.11], [-1.09, 2.72, 15.92], [1.7, 5.45, 16.2], [-2.27, 3.55, 17.08], [0.1, 1.9, 17.08], [0.3, 4.62, 18.04], [3.09, 6.28, 18.04], [-3.66, 2.72, 18.92], [4.27, 5.45, 19.2], [-2.02, 4.14, 20.02], [-0.15, 1.31, 20.02], [2.84, 6.75, 20.75], [-4.6, 4.14, 20.75], [1.7, 5.45, 21.57], [-1.09, 2.72, 21.84], [0.51, 6.28, 22.72], [-2.28, 4.62, 22.72], [-2.49, 1.87, 23.71], [-4.86, 3.54, 23.71], [4.25, 5.42, 24.58], [-3.71, 2.67, 24.86], [0.72, 6.84, 25.65], [-2.46, 3.97, 25.63], [0.2, 4.06, 26.27], [-2.33, 1.36, 26.47], [-1.06, 2.75, 26.99], [-3.38, 5.35, 27.46], [-1.83, 3.83, 28.26], [-0.05, 1.94, 28.29], [-3.55, 3.23, 50.83], [-1.16, 2.5, 50.29], [2.54, 6.13, 48.13], [-3.5, 3.22, 46.07], [-1.12, 2.48, 45.31], [-3.52, 3.23, 43.46], [-1.14, 2.49, 42.7], [2.56, 6.12, 40.62], [-3.5, 3.22, 38.53], [-1.12, 2.48, 37.77], [-3.52, 3.23, 35.92], [-1.14, 2.49, 35.17], [2.67, 6.16, 32.91], [-3.49, 3.35, 30.95], [-1.03, 2.79, 29.99], [-6.4, 6.5, 50.83], [-4.01, 5.76, 50.29], [-5.87, 3.95, 48.13], [-6.35, 6.49, 46.07], [-3.97, 5.75, 45.31], [-6.38, 6.49, 43.46], [-4.0, 5.76, 42.7], [-5.85, 3.94, 40.62], [-6.35, 6.49, 38.53], [-3.97, 5.75, 37.77], [-6.38, 6.49, 35.92], [-4.0, 5.76, 35.17], [-5.82, 3.92, 33.21], [-6.45, 6.43, 31.14], [-4.1, 5.89, 30.66], [-2.19, 7.59, 50.83], [0.19, 6.85, 50.29], [-1.67, 5.04, 48.13], [-2.14, 7.57, 46.07], [0.24, 6.84, 45.31], [-2.17, 7.58, 43.46], [0.21, 6.85, 42.7], [-1.65, 5.03, 40.62], [-2.14, 7.57, 38.53], [0.24, 6.84, 37.77], [-2.17, 7.58, 35.92], [0.21, 6.85, 35.17], [-1.55, 4.99, 33.1], [-2.13, 7.43, 31.22], [0.21, 7.02, 30.34], [0.66, 4.32, 50.83], [3.04, 3.58, 50.29], [1.18, 1.77, 48.13], [0.71, 4.31, 46.07], [3.09, 3.57, 45.31], [0.68, 4.32, 43.46], [3.06, 3.58, 42.7], [1.2, 1.76, 40.62], [0.71, 4.31, 38.53], [3.09, 3.57, 37.77], [0.68, 4.32, 35.92], [3.06, 3.58, 35.17], [1.16, 1.77, 33.01], [0.86, 4.51, 30.68], [3.22, 3.48, 30.28], [4.87, 5.41, 50.83], [-2.66, 10.12, 50.29], [-4.52, 8.31, 48.13], [4.91, 5.4, 46.07], [-2.61, 10.11, 45.31], [4.89, 5.41, 43.46], [-2.64, 10.12, 42.7], [-4.5, 8.3, 40.62], [4.91, 5.4, 38.53], [-2.61, 10.11, 37.77], [4.89, 5.41, 35.92], [-2.64, 10.12, 35.17], [-4.5, 8.32, 33.16], [5.12, 5.29, 30.66], [-2.36, 9.8, 30.43]], "largest_force_eV_per_A": 0.054}, "run_times": ["structure search with the learned potential PET-MAD and D3 (219 atoms): 268 s on 16 vCPUs (AMD EPYC).", "r²SCAN+rVV10 potentials and edges of a bulk crystal in our DFT code, 2 runs (5 to 12 atoms): 4 to 11 s each on 16 vCPUs (AMD EPYC, Intel Xeon).", "HSE06 band edges of a bulk crystal in our DFT code (12 atoms): 70 s on 16 vCPUs (AMD EPYC).", "HSE06 band edges of a bulk crystal in our DFT code (5 atoms): 8 s on 16 vCPUs (AMD EPYC).", "r²SCAN+rVV10 relaxation of a slab in our DFT code, 3 runs (75 to 219 atoms): 48 to 2,106 s each on 16 vCPUs (Intel Xeon).", "r²SCAN+rVV10 single point of a slab in our DFT code, 3 runs (75 to 219 atoms): 41 to 574 s each on 16 vCPUs (Intel Xeon)."]}